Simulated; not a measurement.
{"reaction": "Ta(OH)Cl4 + H2O → Ta(OH)2Cl3 + HCl", "what": "Protolysis in the gas: the OH of H2O takes the place of Cl on Ta, and that leaves with its H.", "about": "One reaction of two uncharged molecules in the gas. The first is a precursor for atomic layer or chemical vapour deposition, a fragment of one or the product of its earlier exchanges, and the other a co-reactant, etchant, by-product or radical that it may meet. Such reactions run where doses overlap, and are only analogues of those on a surface. The reaction was listed by rule, so the same pair may react faster in another way, and its molecules may never have been made. Each is taken as a monomer, though some, such as BH3 and many of Al's, dimerise. Formulas show which atoms are joined, and no multiple bonds.", "method": {"program": "PySCF 2.15.1, in Gaussian basis sets with density fitting. Elements beyond Kr have scalar-relativistic core potentials, and lighter ones no relativity.", "search": "The learned potential OrbMol-v2 searched each molecule's shapes, conformers and spins. It sought the path from random guesses with the bonds half made, and by drawing the free molecules together, and followed each saddle down on both sides. Isomers of one complex are taken to interconvert freely.", "structures": "The lowest few forms of each molecule and the lowest path's saddles were relaxed in ωB97X-D3(BJ), in def2-TZVP with def2-SVP on C and H. So were that path's intermediates, and the reactants' complex and the deepest one where the potential binds them by over 34 kJ/mol, in one whole spin. That functional also gave the harmonic vibrations (by finite differences), the dipoles, the Mayer bond orders and the Hirshfeld charges, whose free atoms are spherical, spin-restricted Hartree–Fock ones.", "energies": "Single points on those structures in def2-TZVPD, with no counterpoise correction. ωB97M-V is the main method, and each molecule has the spin that is lowest in it. Open shells are unrestricted, and so is a singlet saddle, pair's complex or molecule with a partly filled d shell, where ωB97X-D3(BJ) finds that lower. Those states were tested for stability only in that functional, from which the others start. The d⁰ molecules of Cr, Ru and Os were tested too, unless a doubt says otherwise, but are taken as open shells only where all four functionals prefer that by 8 kJ/mol or more, since exact exchange favours it. Other singlet molecules are restricted and untested. r²SCAN has no exact exchange, and usually puts barriers too low. Spin–orbit coupling is left out, but for the levels of free O, OH and halogen atoms, which are from separate first-order PBE0 runs in our DFT code.", "CCSD(T)": "On restricted Hartree–Fock orbitals with a frozen core, in def2-TZVPP, plus MP2's change on going to def2-QZVPP. It isn't extrapolated to a complete basis. Transition metals' outer s and p shells, and the d shells of Ga to Br and In to I, are correlated in these valence bases with no counterpoise correction, which overbinds their saddles and complexes (by up to 26 kJ/mol, or 39%, in a few tests in MP2).", "thermal_terms": "Ideal gases at 1 bar, of rigid rotors with unscaled harmonic vibrations, each in one conformer. The entropy of modes under about 100 cm⁻¹ is damped by Grimme's formula. All the methods share these terms.", "rates": "Transition-state theory from the free reactants over each saddle, with Eckart's tunnelling. That is in series with their meeting, as hard spheres 5 Å across, and with the products' parting, by detailed balance with such a meeting (or for a single product, with its falling apart at kT/h). They're forward rates, in the limit of high pressure, with any complex in a steady state. An error of 10 kJ/mol changes one eightfold at 300 °C. The shared entropies' error can be tenfold too, and isn't in the spread."}, "known_errors": ["Against measurements on small molecules, ωB97M-V missed three of our five marks. Its reaction enthalpies are off by 7 kJ/mol on average (8%) in 27 cases with no transition metal, which passed, and by 20 (24%) in 14 with one, which missed. Its 16 rates of abstraction are off threefold on average, which passed. Its 12 other rates are off twentyfold, and their changes between like cases by 106%, which missed. The worst are its only two of transition metals: Ti(NMe2)4 with NH3 is ten million times too slow, for no known reason, and Fe(CO)4 with H2, which changes spin, 20,000 times too fast. Its 20 activation energies are off by 7 kJ/mol (42%), which missed. In that order CCSD(T), which lacks that Ti case, is off by 6%, 16%, elevenfold, eightfold and 21%. Four more cases have no calculated rate. Nearly all the rates are of silanes and germanes, and none is of Mo, W, Ru, Rh or Ir, nor of an exchange between centres, a silylation, an addition to an oxo or a transfer of O.", "In 47 random cases with a rate, most of them small, a separate search from other random starts gave one over ten times higher in 1 (2%), by 300,000 times, and over ten times lower in 2.", "DFT refines only the potential's lowest saddle for a stage, unless that fails. "], "molecules": {"Ta(OH)Cl4": {"spin": "singlet", "reacting_bonds": ["Ta–Cl 2.28 Å, order 1.19"], "charges_e": ["Ta +0.68"], "dipole_D": 1.69, "symmetry_number": 1}, "H2O": {"spin": "singlet", "reacting_bonds": ["H–O 0.96 Å, order 1.00"], "dipole_D": 2.05, "symmetry_number": 2}, "Ta(OH)2Cl3": {"spin": "singlet", "reacting_bonds": ["Ta–O 1.85 Å, order 1.21"], "charges_e": ["Ta +0.73"], "dipole_D": 3.14, "symmetry_number": 1}, "HCl": {"spin": "singlet", "reacting_bonds": ["H–Cl 1.28 Å, order 0.99"], "dipole_D": 1.26, "symmetry_number": 1}}, "reaction_enthalpy_at_298_K_kJ_mol": {"ωB97M-V": -6.5, "PW6B95-D3(BJ)": 0.6, "PBE0-D3(BJ)": 3.1, "r²SCAN-D4": -0.9, "CCSD(T)": -4.2, "range": "9.6 kJ/mol, of values near zero", "signs": "differ"}, "of_which_zero_point_kJ_mol": -7.0, "reaction_entropy_at_298_K_J_mol_K": 0.4, "ωB97M-V_reaction_free_energy_at_1_bar_kJ_mol": {"100 °C": -6.6, "200 °C": -6.8, "300 °C": -7.0, "400 °C": -7.3}, "paths": [{"whole_spin": "singlet", "tries": 264, "path": "The lowest found. A lower one may exist.", "stages": [{"saddle_between": "the reactants' complex and the products' complex, by descents in DFT", "imaginary_mode_cm-1": "466i", "enthalpy_over_the_free_reactants_at_298_K_kJ_mol": {"ωB97M-V": -1.4, "PW6B95-D3(BJ)": 3.8, "PBE0-D3(BJ)": -0.4, "r²SCAN-D4": -9.3, "CCSD(T)": 0.7, "range": "13.1 kJ/mol, of values near zero", "signs": "differ"}, "of_which_zero_point_kJ_mol": -3.3, "entropy_at_298_K_J_mol_K": -153.1, "parting": ["Ta–Cl 2.77 Å, order 0.41", "H–O 1.45 Å, order 0.22"], "forming": ["Ta–O 2.02 Å, order 0.85", "H–Cl 1.40 Å, order 0.71"], "charge_on_the_first_reactants_atoms_e": 0.0, "structure_Å": "Ta 0.00 0.00 0.00; Cl -0.45 -1.29 -1.86; Cl 0.38 1.75 1.54; Cl -1.78 1.75 -1.19; Cl 1.67 -1.31 0.79; O -1.48 -0.56 0.97; H -2.32 -0.27 1.34; O 0.90 1.27 -1.29; H 1.43 1.97 -0.88; H -0.43 1.81 -1.54"}], "lowest_complexes_found": [{"what": "the reactants' complex", "enthalpy_over_the_free_reactants_at_298_K_kJ_mol": {"ωB97M-V": -78.8, "PW6B95-D3(BJ)": -72.3, "PBE0-D3(BJ)": -70.2, "r²SCAN-D4": -72.6, "range": "8.6 kJ/mol, 12% of their mean size", "signs": "agree"}, "entropy_at_298_K_J_mol_K": -134.2, "parting": ["Ta–Cl 2.34 Å, order 1.05", "H–O 0.97 Å, order 0.94"], "forming": ["Ta–O 2.29 Å, order 0.40", "H–Cl 2.71 Å, order 0.00"], "charge_on_the_first_reactants_atoms_e": -0.23}]}], "rates": {"°C": [100, 200, 300, 400], "log10_rate_constant_cm3_per_molecule_and_s": {"ωB97M-V": [-14.1, -14.0, -13.9, -13.7], "PW6B95-D3(BJ)": [-14.9, -14.6, -14.3, -14.1], "PBE0-D3(BJ)": [-14.3, -14.1, -14.0, -13.8], "r²SCAN-D4": [-13.1, -13.2, -13.2, -13.2], "CCSD(T)": [-14.4, -14.2, -14.1, -13.9], "range": [1.8, 1.4, 1.1, 0.9]}, "ωB97M-V_log10_chance_per_collision": [-4.9, -4.8, -4.7, -4.6], "ωB97M-V_limited_at_300_°C_by": "a saddle", "ωB97M-V_tunnelling_factor_at_the_highest_saddle": [1.2, 1.1, 1.1, 1.1]}, "run_times": ["search over shapes, conformers and spins, with the learned potential OrbMol-v2, 4 runs (2 to 8 atoms): 10 to 40 s each on 4 vCPUs (AMD EPYC, Intel Xeon).", "ωB97X-D3(BJ) relaxations and vibrations, and single points in four functionals, in PySCF, 2 runs (7 to 8 atoms): 558 to 927 s each on 8 vCPUs (AMD EPYC).", "ωB97X-D3(BJ) relaxations and vibrations, and single points in four functionals, in PySCF, 2 runs (2 to 3 atoms): 8 to 18 s each on 4 vCPUs (AMD EPYC).", "search for a reaction's path, with the learned potential OrbMol-v2, 2 runs (10 atoms): 173 to 427 s each on 16 vCPUs (AMD EPYC, Intel Xeon).", "ωB97X-D3(BJ) saddle search and vibrations, and single points in four functionals, in PySCF (10 atoms): 2,099 s on 8 vCPUs (AMD EPYC).", "ωB97X-D3(BJ) relaxation of a complex, its vibrations, and single points in four functionals, in PySCF (10 atoms): 595 s on 8 vCPUs (AMD EPYC).", "CCSD(T) in a triple-zeta basis, and MP2 in that and a quadruple-zeta one, in PySCF, 3 runs (7 to 10 atoms): 404 to 1,432 s each on 16 vCPUs (AMD EPYC).", "CCSD(T) in a triple-zeta basis, and MP2 in that and a quadruple-zeta one, in PySCF, 2 runs (2 to 3 atoms): 4 to 5 s each on 4 vCPUs (AMD EPYC)."]}